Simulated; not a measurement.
{"series": "Ordered monolayers: R = 1H,1H,2H,2H-perfluorohexyl; bare NiAl(110); 3.46 molecules per nm²", "what_changes": "the head", "about": "These values are gathered from the members' own records, and the series may have further members that aren't given here. A pair of members is compared in the methods that have both. The methods disagree on it if two put it in opposite orders, each by more than any stated margin, and it's otherwise too close to tell if one is within that margin. Signs are counted likewise. A percentage is null where the mean size is within the margin. Agreement between methods doesn't show that they're right.", "quantities": [{"quantity": "the energy of the equation, per molecule, in eV", "methods_and_checks": ["Plane-wave PAW DFT in VASP 6.6.1, at 0 K with no vibrations. rev-vdW-DF2 relaxed the structures, and r²SCAN+rVV10, optB88-vdW and BEEF-vdW are single points on those. These calculations missed our marks against measured monolayers, as their changes of work function are off by 69 to 87%, mostly too negative, and their energies are unchecked. A second, harder search of 55 random layers found a packing over 0.1 eV lower for 3 of them, by up to 0.3 eV (16%). It moved their changes of work function, which depend strongly on the packing, by about 0.14 eV (12%) on average, and by up to 1.6 eV."], "members": [{"member": "R–COOH → RCOO* + ½ H₂", "rev-vdW-DF2": -1.81, "r²SCAN+rVV10": -1.91, "optB88-vdW": -2.22, "BEEF-vdW": -1.73}, {"member": "R–PO(OH)₂ → RPO₃H* + ½ H₂", "rev-vdW-DF2": -2.74, "r²SCAN+rVV10": -2.91, "optB88-vdW": -3.21, "BEEF-vdW": -2.56}, {"member": "R–SH → RS* + ½ H₂", "rev-vdW-DF2": -1.58, "r²SCAN+rVV10": -1.79, "optB88-vdW": -1.79, "BEEF-vdW": -1.31}], "agreement": {"margin": 0.1, "all methods": {"on_each_member's_sign": {"agree": 3, "disagree": 0}, "on_each_pair's_order": {"agree": 3, "disagree": 0}}, "r²SCAN+rVV10 against rev-vdW-DF2": {"on_each_member's_sign": {"agree": 3, "disagree": 0}, "on_each_pair's_order": {"agree": 3, "disagree": 0}, "mean_difference": -0.16, "mean_absolute_difference_as_percent_of_the_mean_size": 7.8, "mean_absolute_difference_in_changes_between_members_as_percent_of_their_mean_size": 9.5}, "optB88-vdW against rev-vdW-DF2": {"on_each_member's_sign": {"agree": 3, "disagree": 0}, "on_each_pair's_order": {"agree": 3, "disagree": 0}, "mean_difference": -0.363, "mean_absolute_difference_as_percent_of_the_mean_size": 17.8, "mean_absolute_difference_in_changes_between_members_as_percent_of_their_mean_size": 22.4}, "BEEF-vdW against rev-vdW-DF2": {"on_each_member's_sign": {"agree": 3, "disagree": 0}, "on_each_pair's_order": {"agree": 3, "disagree": 0}, "mean_difference": 0.177, "mean_absolute_difference_as_percent_of_the_mean_size": 8.6, "mean_absolute_difference_in_changes_between_members_as_percent_of_their_mean_size": 16.4}}}, {"quantity": "the change of work function, in eV", "methods_and_checks": ["Plane-wave PAW DFT in VASP 6.6.1, at 0 K with no vibrations. rev-vdW-DF2 relaxed the structures, and r²SCAN+rVV10, optB88-vdW and BEEF-vdW are single points on those. These calculations missed our marks against measured monolayers, as their changes of work function are off by 69 to 87%, mostly too negative, and their energies are unchecked. A second, harder search of 55 random layers found a packing over 0.1 eV lower for 3 of them, by up to 0.3 eV (16%). It moved their changes of work function, which depend strongly on the packing, by about 0.14 eV (12%) on average, and by up to 1.6 eV."], "members": [{"member": "R–COOH → RCOO* + ½ H₂", "rev-vdW-DF2": -0.18, "r²SCAN+rVV10": -0.31, "optB88-vdW": -0.15, "BEEF-vdW": -0.08}, {"member": "R–PO(OH)₂ → RPO₃H* + ½ H₂", "rev-vdW-DF2": -0.22, "r²SCAN+rVV10": -0.31, "optB88-vdW": -0.19, "BEEF-vdW": -0.15}, {"member": "R–SH → RS* + ½ H₂", "rev-vdW-DF2": 0.08, "r²SCAN+rVV10": -0.04, "optB88-vdW": 0.1, "BEEF-vdW": 0.18}], "agreement": {"margin": 0.3, "all methods": {"on_each_member's_sign": {"agree": 0, "disagree": 0, "too_close_to_tell": 3}, "on_each_pair's_order": {"agree": 0, "disagree": 0, "too_close_to_tell": 3}}, "r²SCAN+rVV10 against rev-vdW-DF2": {"on_each_member's_sign": {"agree": 0, "disagree": 0, "too_close_to_tell": 3}, "on_each_pair's_order": {"agree": 0, "disagree": 0, "too_close_to_tell": 3}, "mean_difference": -0.113, "mean_absolute_difference_as_percent_of_the_mean_size": null, "mean_absolute_difference_in_changes_between_members_as_percent_of_their_mean_size": null}, "optB88-vdW against rev-vdW-DF2": {"on_each_member's_sign": {"agree": 0, "disagree": 0, "too_close_to_tell": 3}, "on_each_pair's_order": {"agree": 0, "disagree": 0, "too_close_to_tell": 3}, "mean_difference": 0.0267, "mean_absolute_difference_as_percent_of_the_mean_size": null, "mean_absolute_difference_in_changes_between_members_as_percent_of_their_mean_size": null}, "BEEF-vdW against rev-vdW-DF2": {"on_each_member's_sign": {"agree": 0, "disagree": 0, "too_close_to_tell": 3}, "on_each_pair's_order": {"agree": 0, "disagree": 0, "too_close_to_tell": 3}, "mean_difference": 0.09, "mean_absolute_difference_as_percent_of_the_mean_size": null, "mean_absolute_difference_in_changes_between_members_as_percent_of_their_mean_size": null}}}]}